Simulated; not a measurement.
{"formula": "SrMgAuGe2", "space_group": "I-4m2", "property": "orbital make-up of the electronic states", "method": {"name": "r²SCAN, with Löwdin's projections of the states", "program": "our DFT code", "known_error": "In our tests on 61 crystals, our DFT code and VASP agreed within 0.05 eV on a centre and 1 point on a share nine times in ten, but another choice of orbitals often changes a share by 10 to 60% of itself, and typically moves a centre by 0.1 eV, or by 0.3 for an early metal's d and 0.7 for a metal's p."}, "notes": ["Our DFT code projects the states on free atoms' orbitals, made orthogonal by Löwdin's method, and our own script averages over energy, so counts and shares are approximate.", "A shell's centre is the mean energy of the middle 80% of its filled states, over all its element's atoms, and its marks are the means around their 10% and 90% points. Its count includes its share of the bonds, so a formally empty shell has one too.", "Energies are from the Fermi level, and states are counted down to −12 eV, or −17 for Ge 4s and Ge 4p. A shell may have gaps between its marks, so its centre is a mean and needn't be a level. Weight in a distant band can pull a mark far out, and the centre too.", "Densities of states are of both spins, and are converged to about 5%, except beside narrow peaks and in dips. Those at the Fermi level are averaged over about 0.1 eV, so beside a steep edge they take in its tail.", "The rest of the states lies in shells that aren't named, such as most elements' outer s, or in no orbital, as between the atoms. Most metals' empty p shells aren't projected on, so their neighbours' counts and shares take in part of that weight.", "The empty d shell of Sr is projected on for the shares, and not for the counts.", "The d shell of Sr is wide enough to take in part of the neighbours' states, so its weight at the Fermi level can be too high.", "These states are calculated without spin–orbit coupling, which would split Au 5d."], "structure": {"cell": {"a": 4.389, "c": 11.261}, "sites": [["Sr", "2a", 0, 0, 0], ["Mg", "2c", 0, 0.5, 0.25], ["Au", "2d", 0, 0.5, 0.75], ["Ge", "4e", 0, 0, 0.3893]], "relaxed_in": "r²SCAN", "starting_structure": "a guess, made by putting other elements into a known structure and scaling its cell"}, "values": {"filled_shells": {"Au 5d": {"electrons_per_atom": 9.7, "centre_eV": -5.0, "lower_mark_eV": -5.7, "upper_mark_eV": -3.4}, "Ge 4s": {"electrons_per_atom": 1.6, "centre_eV": -8.74, "lower_mark_eV": -10.5, "upper_mark_eV": -3.1}, "Ge 4p": {"electrons_per_atom": 3.6, "centre_eV": -2.82, "lower_mark_eV": -6.2, "upper_mark_eV": -0.8}}, "states_at_the_fermi_level_per_eV_per_atom": 0.22, "mean_states_per_eV_per_atom_in_ranges_from_the_fermi_level": {"−1.5 to 0 eV": 0.38, "−0.3 to 0 eV": 0.24, "0 to 0.3 eV": 0.21, "0 to 1.5 eV": 0.28}, "shares_at_the_fermi_level_percent": {"Ge 4p": 59, "Sr 4d": 17, "Au 5d": 8, "Ge 4s": 5, "the rest": 11}, "states_at_the_fermi_level_per_eV_per_atom_of_its_element": {"Sr 4d": 0.18, "Au 5d": 0.086, "Ge 4s": 0.026, "Ge 4p": 0.33}}, "ground_state": {"method": "r²SCAN", "program": "our DFT code", "energy_above_hull_meV_per_atom": 18, "magnetic_order": "none"}, "notes_on_the_results": {"notes": ["Within 1.5 eV of the Fermi level the density of states, per eV and atom and averaged over about 0.1 eV, is highest (0.68) at the lower end of that range. Within 1.5 eV of the Fermi level it is lowest (0.16) at +0.65 eV."]}, "run_times": {"this_property": ["Our DFT code, r²SCAN single point with density of states, 2 runs (5 atoms, 9×9×9 k-mesh, 16×16×16 k-mesh for the density of states): 59 to 62 s each on 4 vCPUs (AMD EPYC).", "Of these, the runs added for the analysis of the shells (methods run: r²SCAN) used 3.9 vCPU-minutes.", "Of these, the runs added for the analysis of the Fermi level (methods run: r²SCAN) used 4.1 vCPU-minutes.", "A calculation may also rest on runs that weren't added for it."]}}